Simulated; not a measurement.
{"formula": "Y2GeMoO8", "space_group": "I-4", "property": "lattice thermal conductivity", "of": {"temperature_K": 300}, "method": {"name": "harmonic phonons by finite displacements in r²SCAN", "program": "Our DFT code for the forces and phonopy 4.13 for the interpolation, with our own scripts for the force constants and sums", "known_error": "In our tests of r²SCAN, 11 of 136 crystals with a measured structure had an imaginary mode, and in 7 crystals whose lowest mode was at 20i to 73i cm⁻¹, VASP's lay within 9 cm⁻¹ of it."}, "notes": ["Wavevectors q are in the reciprocal axes of the conventional cell.", "The remaining notes are on the crystal's structure and ground state.", "The gap in r²SCAN is typically 20 to 30% too narrow, by our tests."], "caution": "Some of these results are doubtful; see the notes after them.", "values": {"conductivity_W_per_m_K": null}, "structure": {"cell": {"a": 5.093, "c": 11.037}, "sites": [["Y", "2a", 0, 0, 0], ["Y", "2c", 0, 0.5, 0.25], ["Ge", "2b", 0, 0, 0.5], ["Mo", "2d", 0, 0.5, 0.75], ["O", "8g", 0.1559, 0.2418, 0.8318], ["O", "8g", 0.1671, 0.7575, 0.4134]], "relaxed_in": "r²SCAN", "starting_structure": "a guess, made by putting other elements into another crystal's structure, and relaxing or resizing it with learned potentials"}, "ground_state": {"method": "r²SCAN", "program": "our DFT code", "energy_above_hull_meV_per_atom": 0, "magnetic_order": "none"}, "notes_on_the_results": {"notes": ["No conductivity was calculated, since the Boltzmann equation needs every phonon to be real.", "There are imaginary modes at 1 of the 4 wavevectors that were calculated. The lowest calculated mode is 44i cm⁻¹ at q = (1/2, 0, 1/2). It has 42% of its kinetic energy on Mo, 39% on O and 12% on Y. O moves furthest. So the crystal would distort at 0 K, unless zero-point motion prevents it. Heat can make such a structure stable, which harmonic phonons can't show."]}, "run_times": {"this_property": ["Our DFT code, r²SCAN single point, 21 runs (12 atoms, 128 k-points): 11 to 21 s each on 4 vCPUs (AMD EPYC), summing to 6.5 min.", "Our DFT code, r²SCAN single point, 64 runs (24 atoms, 64 k-points): 10 to 16 s each on 16 vCPUs (AMD EPYC), summing to 14 min.", "Our DFT code, r²SCAN DFPT permittivity and Born charges with their ground state (12 atoms, 128 k-points, further k-points of its own for the field's response): 8 s on 16 vCPUs (AMD EPYC).", "phonopy, phonon spectrum and thermal properties from given force constants (12 atoms): 5 s on 4 vCPUs (AMD EPYC).", "phonopy, phonon density of states from given force constants (12 atoms): 3 s on 4 vCPUs (AMD EPYC).", "Together these used 4.1 vCPU-hours."]}}